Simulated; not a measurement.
{"formula": "Nb5Mn4P4", "space_group": "I4/m", "property": "orbital make-up of the electronic states", "method": {"name": "r²SCAN, with Löwdin's projections of the states", "program": "our DFT code", "known_error": "In our tests on 61 crystals, our DFT code and VASP agreed within 0.05 eV on a centre and 1 point on a share nine times in ten, but another choice of orbitals often changes a share by 10 to 60% of itself, and typically moves a centre by 0.1 eV, or by 0.3 for an early metal's d and 0.7 for a metal's p."}, "notes": ["Our DFT code projects the states on free atoms' orbitals, made orthogonal by Löwdin's method, and our own script averages over energy, so counts and shares are approximate.", "A shell's centre is the mean energy of the middle 80% of its filled states, over all its element's atoms, and its marks are the means around their 10% and 90% points. Its count includes its share of the bonds, so a formally empty shell has one too.", "Energies are from the Fermi level, and states are counted down to −12 eV, or −17 for Nb 4d and P 3p. A shell may have gaps between its marks, so its centre is a mean and needn't be a level. Weight in a distant band can pull a mark far out, and the centre too.", "Densities of states are of both spins, and are converged to about 5%, except beside narrow peaks and in dips. Those at the Fermi level are averaged over about 0.1 eV, so beside a steep edge they take in its tail.", "The rest of the states lies in shells that aren't named, such as most elements' outer s, or in no orbital, as between the atoms. Most metals' empty p shells aren't projected on, so their neighbours' counts and shares take in part of that weight.", "The remaining notes are on the crystal's structure and ground state.", "r²SCAN can give a metal moments that are too large, or that the real one lacks, and can choose the wrong order."], "caution": "The crystal's structure or ground state is in some doubt; see the notes after the results.", "structure": {"cell": {"a": 10.09, "c": 3.522}, "sites": [["Nb", "2a", 0, 0, 0], ["Nb", "8h", 0.301, 0.3722, 0], ["Mn", "8h", 0.102, 0.5799, 0], ["P", "8h", 0.0588, 0.2523, 0]], "relaxed_in": "r²SCAN", "starting_structure": "a guess, made by putting other elements into another crystal's structure, and relaxing or resizing it with learned potentials"}, "values": {"filled_shells": {"Nb 4d": {"electrons_per_atom": 4.4, "centre_eV": -3.05, "lower_mark_eV": -7.3, "upper_mark_eV": -0.8}, "Mn 3d": {"electrons_per_atom": 5.9, "centre_eV": -2.53, "lower_mark_eV": -5.1, "upper_mark_eV": -0.7}, "P 3p": {"electrons_per_atom": 3.6, "centre_eV": -5.44, "lower_mark_eV": -7.1, "upper_mark_eV": -3.0}}, "states_at_the_fermi_level_per_eV_per_atom": 0.53, "mean_states_per_eV_per_atom_in_ranges_from_the_fermi_level": {"−1.5 to 0 eV": 0.57, "−0.3 to 0 eV": 0.55, "0 to 0.3 eV": 0.54, "0 to 1.5 eV": 0.75}, "shares_at_the_fermi_level_percent": {"Nb 4d": 45, "Mn 3d": 44, "P 3p": 4, "the rest": 7}, "states_at_the_fermi_level_per_eV_per_atom_of_its_element": {"Nb 4d": 0.62, "Mn 3d": 0.75, "P 3p": 0.076}}, "ground_state": {"method": "r²SCAN", "program": "our DFT code", "energy_above_hull_meV_per_atom": 8, "magnetic_order": "antiferromagnetic"}, "notes_on_the_results": {"notes": ["Within 1.5 eV of the Fermi level the density of states, per eV and atom and averaged over about 0.1 eV, is highest (0.99) at the upper end of that range. Within 1.5 eV of the Fermi level it is lowest (0.42) at −0.90 eV.", "The remaining notes are on the crystal's structure and ground state.", "In its magnetic order, a distortion strains the crystal by up to 0.5% and shifts atoms by up to 0.03 Å, which is averaged out in the structure that is given."]}, "run_times": {"this_property": ["Our DFT code, r²SCAN single point with density of states (26 atoms, 300 k-points, 1,805-point k-mesh for the density of states, spin-polarised): 9.7 min on 16 vCPUs (AMD EPYC)."]}}